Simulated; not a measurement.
{"material": "I4/m Ti₅Se₄(110) on Pnma BaCu₂Se₂(100)", "family": "metals on semiconductors and insulators", "design": {"substrate": "BaCu2Se2", "film": "Ti5Se4", "fit": 1}, "method": "One abrupt interface between two stoichiometric slabs in vacuum, at 0 K, with the film strained to the substrate. Indices are on the axes of each space group's standard setting. Each crystal was relaxed beforehand in r²SCAN+rVV10 in VASP. The learned potential PET-MAD ranked its faces and endings, and with D3 chose the arrangement, and but for magnetic metals and some other magnets set the film's thinning and inner displacements and each slab's far face, which DFT holds as they are. r²SCAN+rVV10 in our DFT code (PAW, 480 eV, dipole correction) relaxed up to 6 Å on each side of the interface, and the same atoms of each slab alone, for up to three pairs of endings. The values are those of the pair with the highest work of separation less the cost of its two cuts, which is the potential's less what the bare slabs gain in DFT. Band edges are those of the unstrained bulk crystals in HSE06, plus any spin–orbit shift from r²SCAN in VASP, lined up by the atoms' potentials in each slab's middle, and followed to the interface along any field there.", "check_against_measurements": {"summary": "The barriers were compared with published measurements on 249 pairs, whatever face was measured and with a pair's two barriers related by its measured gap, and were 0.45 eV off for electrons and 0.53 for holes (root mean square), with the largest misses on wide gaps. Their differences between two substrates under one metal beat predicting none, though for electrons only narrowly without the gaps of over 5 eV, but those between two metals on one substrate didn't: they were 0.44 eV off against 0.38, though 70% of those measured at 0.2 eV or more had the right sign. The works were compared with those of 62 pairs, mostly from liquid drops on ceramics or glass and then raised by 28% (the median by which the solid metals' calculated surface energies exceed their liquids' measured surface tensions), and were 0.76 J/m² too high on average, most of all on nitrides, SiC and diamond, and their differences were worse than predicting none (1.04 against 0.54 J/m²). The dipole is unchecked. Where two metals' barriers were calculated to differ by 0.65 eV or more, the measured difference was typically a third of that, so a ranking of metals is the calculation's, and may not hold in real contacts. The 25 electron barriers that were calculated at 0.6 eV or less, with 1.5 eV or more for holes, were 0.5 eV too low on average. About a fifth of the library was added after this comparison: most of its magnets, ordered alloys and semimetals, every crystal of over 24 atoms, and those with Pr, Nd or a noble gas. Eleven electron barriers with those metals, seven of them Cr's, were then 0.77 eV off, or 0.43 without Cr on BN, which was 2.2 eV too low. Three more were stopped unfinished.", "properties": {"electron barrier": {"bar": "missed, with an error in a change of substrate of 0.63 eV, against a bar of 0.40 and 1.31 for predicting no change", "least_change_taken_as_resolved": "0.65 eV"}, "hole barrier": {"bar": "missed, with an error in a change of substrate of 0.80 eV, against a bar of 0.40 and 1.71 for predicting no change", "least_change_taken_as_resolved": "0.8 eV"}}, "failed": {"a barrier's change between two metals on one substrate": "an error of 0.44 eV, against a bar of 0.40 and 0.38 for predicting no change", "work of separation": "an error in a change of 1.04 J/m², against a bar of 0.45 and 0.54 for predicting no change"}}, "known_limit": "Against measurements of liquid metals on crystals with a gap, this method's works of separation did worse than predicting no change. They are those of ideal, clean faces, and can be many times the measured ones, above all on diamond, SiC and nitrides.", "warnings": ["Nothing tests how far the two crystals would react in time, or whether this interface could be grown. Other faces, endings or oxygen contents can give very different values."], "substrate": {"formula": "BaCu2Se2", "space_group": "Pnma", "lattice_lengths_A": [9.511, 4.175, 10.752], "face": "(100)", "cells_in_the_ending": 1, "outer_planes_before_relaxing": "Cu₂, Se at 0.5 Å, Se at 0.9 Å, Cu₂ at 1.4 Å", "on_the_relaxed_bare_face": "each element's outermost atom lies at a depth of 0.0 Å for Cu, 0.1 Å for Se and 2.7 Å for Ba", "hse06_gap_eV": 1.69, "r2scan_rvv10_gap_without_spin_orbit_coupling_eV": 1.0, "spin_orbit_coupling_included": true, "bare_ionisation_energy_eV": 5.47, "bare_electron_affinity_eV": 3.78}, "film": {"formula": "Ti5Se4", "space_group": "I4/m", "lattice_lengths_A": [9.658, 9.658, 3.485], "face": "(110)", "cells_in_the_ending": 1, "outer_planes_before_relaxing": "TiSe, Se at 0.8 Å, Ti at 1.8 Å, Ti at 2.3 Å", "on_the_relaxed_bare_face": "each element's outermost atom lies at a depth of 0.0 Å for Se and 0.2 Å for Ti", "note": "The lattice lengths are the unstrained crystal's, and the bare levels the strained film's.", "bare_work_function_eV": 3.49}, "fit": "4 cells of Ti₅Se₄(110) on 2 of BaCu₂Se₂(100), with [1-13] along [010], in 89.8 Å² and 172 atoms; the film is strained by −2.3% and −3.4% in the plane and +1.9% along its normal", "values": {"electron_barrier_eV": 0.8, "hole_barrier_eV": 0.89, "work_of_separation_J_per_m2": 1.16, "shortest_distance_across_A": 2.42, "interface_dipole_eV": -1.08}, "standard_errors": {}, "definitions": {"electron_barrier_eV": "The substrate's conduction edge less the Fermi level.", "hole_barrier_eV": "The Fermi level less the substrate's valence edge.", "work_of_separation_J_per_m2": "The energy to part the interface into two relaxed slabs, with the film still strained.", "shortest_distance_across_A": "The shortest distance between an atom of the substrate and one of the film.", "interface_dipole_eV": "How far joining raises the film's levels against the substrate's, from where a common vacuum level puts them."}, "search": ["the learned potential PET-MAD, with D3's dispersion, relaxed 48 placings of 3 pairs of endings, and has a work of separation of 1.33 J/m² for this one", "BaCu₂Se₂ ends, before relaxing and in one cell of its face, in Cu₂, Se at 0.5 Å, Se at 0.9 Å, Cu₂ at 1.4 Å", "Ti₅Se₄ ends, before relaxing and in one cell of its face, in TiSe, Se at 0.8 Å, Ti at 1.8 Å, Ti at 2.3 Å"], "other_endings": ["in the same DFT with BaCu₂Se₂ ending in Se, Ba₂ at 0.9 Å, Se at 1.7 Å, Cu₂ at 2.6 Å, which ranks 0.50 J/m² behind: electron barrier 0.51 eV, hole barrier 1.18 eV, dipole +0.73 eV and work of separation 0.66 J/m², with a bare ionisation energy of 3.94 eV for BaCu₂Se₂ and Ti–Se nearest across (its joined cell's furthest atom, of Se, moved 0.86 Å)", "in the same DFT with BaCu₂Se₂ ending in Ba, Se at 0.8 Å, Cu₂ at 1.7 Å, Se at 2.1 Å (the cut goes through a plane of Ba₂, and leaves it partly filled, with Ba), which ranks 0.52 J/m² behind: electron barrier 0.82 eV, hole barrier 0.87 eV, dipole +1.27 eV and work of separation 0.67 J/m², with a bare ionisation energy of 3.09 eV for BaCu₂Se₂ and Se–Cu nearest across (its joined cell's furthest atom, of Cu, moved 1.69 Å; less sure, for a rearranged joined cell)"], "bonding": "shortest distance across 2.42 Å (Se–Cu, the film's atom first); contacts within 1.17 times their covalent radii and 0.7 Å of both atoms' shortest: Se–Cu 4.5 per nm² at 2.42–2.70 Å, Ti–Se 2.2 per nm² at 2.57–2.59 Å, Ti–Cu 8.9 per nm² at 2.59–3.25 Å", "structure": {"cell_A": [[8.351, 0.0, 0.0], [0.0, 10.752, 0.0], [0.0, 0.0, 50.4]], "symbols": "Se Ba Ba Se Cu Cu Se Se Cu Cu Se Ba Ba Se Cu Cu Se Se Cu Cu Se Ba Ba Se Cu Cu Se Se Cu Cu Se Ba Ba Se Cu Cu Se Se Cu Cu Se Ba Ba Se Cu Cu Se Se Cu Cu Se Ba Ba Se Cu Cu Se Se Cu Cu Se Ba Ba Se Cu Cu Se Se Cu Cu Se Ba Ba Se Cu Cu Se Se Cu Cu Se Ba Ba Se Cu Cu Se Se Cu Cu Se Ba Ba Se Cu Cu Se Se Cu Cu Se Ti Se Ti Ti Ti Se Ti Se Se Ti Se Ti Ti Ti Se Ti Se Se Ti Se Ti Ti Ti Se Ti Se Se Ti Se Ti Ti Ti Se Ti Se Se Ti Se Ti Ti Ti Se Ti Se Se Ti Se Ti Ti Ti Se Ti Se Se Ti Se Ti Ti Ti Se Ti Se Se Ti Se Ti Ti Ti Se Ti Se", "substrate_atoms": 100, "positions_from_the_learned_potential_A": [[3.13, 4.97, 7.08], [1.04, 7.09, 7.92], [3.13, 2.05, 8.19], [1.04, 10.36, 8.65], [3.12, 4.95, 9.51], [3.13, 9.57, 9.71], [1.04, 3.57, 10.22], [3.13, 7.22, 10.54], [1.04, 1.12, 10.8], [1.04, 5.89, 11.11], [3.13, 0.39, 11.81], [1.04, 8.85, 12.62], [3.13, 3.47, 12.79], [1.04, 5.8, 13.57], [3.13, 0.47, 14.34], [3.13, 6.57, 14.56], [1.04, 1.82, 14.88], [3.13, 8.93, 15.29], [1.04, 4.18, 15.61], [1.04, 10.29, 15.82], [3.13, 4.96, 16.6], [1.04, 7.28, 17.38], [3.13, 1.91, 17.54], [1.04, 10.33, 18.33], [3.13, 4.91, 19.1], [3.13, 9.55, 19.32], [1.04, 3.55, 19.63], [3.13, 7.2, 20.05], [1.04, 1.2, 20.36], [1.04, 5.84, 20.58], [3.13, 0.42, 21.35], [1.04, 8.85, 22.14], [3.13, 3.47, 22.3], [1.04, 5.8, 23.08], [3.13, 0.47, 23.86], [3.13, 6.57, 24.07], [1.04, 1.82, 24.39], [3.13, 8.93, 24.8], [1.06, 4.15, 25.09], [1.05, 10.28, 25.4], [3.13, 4.93, 26.09], [1.03, 7.26, 26.75], [3.12, 1.87, 27.08], [1.07, 10.3, 28.01], [3.05, 4.79, 28.59], [3.14, 9.4, 28.67], [0.96, 3.43, 29.03], [3.19, 7.09, 29.45], [0.22, 1.22, 29.8], [0.96, 5.83, 29.68], [7.31, 4.97, 7.08], [5.22, 7.09, 7.92], [7.31, 2.05, 8.19], [5.22, 10.36, 8.65], [7.3, 4.95, 9.51], [7.31, 9.57, 9.71], [5.22, 3.57, 10.22], [7.31, 7.22, 10.54], [5.22, 1.12, 10.8], [5.21, 5.89, 11.11], [7.31, 0.39, 11.81], [5.22, 8.85, 12.62], [7.31, 3.47, 12.79], [5.22, 5.8, 13.57], [7.31, 0.47, 14.34], [7.31, 6.57, 14.56], [5.22, 1.82, 14.88], [7.31, 8.93, 15.29], [5.22, 4.18, 15.61], [5.22, 10.29, 15.82], [7.31, 4.96, 16.6], [5.22, 7.28, 17.38], [7.31, 1.91, 17.54], [5.22, 10.33, 18.33], [7.31, 4.91, 19.1], [7.31, 9.55, 19.32], [5.22, 3.55, 19.63], [7.31, 7.2, 20.05], [5.22, 1.2, 20.36], [5.22, 5.84, 20.58], [7.31, 0.42, 21.35], [5.22, 8.85, 22.14], [7.31, 3.47, 22.3], [5.22, 5.8, 23.08], [7.31, 0.47, 23.86], [7.31, 6.57, 24.07], [5.22, 1.82, 24.39], [7.31, 8.93, 24.8], [5.2, 4.14, 25.1], [5.22, 10.28, 25.41], [7.29, 4.92, 26.02], [5.23, 7.25, 26.78], [7.32, 1.88, 26.91], [5.23, 10.36, 28.04], [7.32, 4.8, 28.5], [7.34, 9.88, 29.44], [5.25, 3.58, 29.17], [7.3, 7.21, 29.17], [6.01, 1.29, 29.77], [5.36, 5.95, 30.01], [8.14, 1.45, 43.32], [3.55, 4.35, 43.07], [1.08, 4.6, 42.59], [7.65, 3.22, 41.48], [6.99, 0.56, 41.02], [2.18, 3.29, 40.63], [0.37, 1.9, 39.52], [6.28, 2.16, 38.77], [1.65, 5.03, 38.77], [7.06, 2.77, 36.4], [2.42, 5.64, 36.41], [2.08, 3.2, 35.68], [0.27, 1.81, 34.54], [5.88, 1.86, 34.13], [1.1, 4.57, 33.77], [7.61, 3.2, 32.61], [7.24, 0.76, 31.99], [2.69, 3.69, 31.94], [1.88, 9.52, 43.32], [5.64, 1.66, 43.07], [3.17, 1.91, 42.59], [1.39, 0.53, 41.48], [0.73, 8.62, 41.02], [4.27, 0.61, 40.63], [2.46, 9.96, 39.52], [0.02, 10.23, 38.77], [3.73, 2.35, 38.77], [0.79, 0.08, 36.41], [4.52, 2.95, 36.4], [4.15, 0.53, 35.67], [2.34, 9.9, 34.56], [8.0, 9.92, 34.15], [3.16, 1.92, 33.73], [1.36, 0.52, 32.56], [0.96, 8.82, 31.92], [4.69, 0.94, 31.89], [3.97, 6.83, 43.32], [7.72, 9.73, 43.07], [5.26, 9.97, 42.59], [3.47, 8.6, 41.48], [2.82, 5.94, 41.02], [6.35, 8.67, 40.63], [4.55, 7.28, 39.52], [2.11, 7.54, 38.77], [5.82, 10.41, 38.77], [2.88, 8.15, 36.41], [6.59, 0.26, 36.41], [6.24, 8.59, 35.68], [4.44, 7.19, 34.54], [1.72, 7.26, 34.17], [5.24, 9.98, 33.75], [3.41, 8.6, 32.63], [3.07, 6.19, 31.87], [6.79, 9.04, 31.95], [6.05, 4.14, 43.32], [1.46, 7.04, 43.07], [7.35, 7.29, 42.59], [5.56, 5.91, 41.48], [4.9, 3.25, 41.02], [0.09, 5.98, 40.63], [6.63, 4.59, 39.52], [4.19, 4.85, 38.77], [7.91, 7.72, 38.77], [4.97, 5.46, 36.41], [0.33, 8.33, 36.41], [8.33, 5.9, 35.67], [6.51, 4.51, 34.54], [3.82, 4.56, 34.15], [7.32, 7.29, 33.75], [5.53, 5.88, 32.56], [5.21, 3.43, 31.76], [0.55, 6.31, 32.01]], "relaxed_positions_A": [[3.13, 4.97, 7.08], [1.04, 7.09, 7.92], [3.13, 2.05, 8.19], [1.04, 10.36, 8.65], [3.12, 4.95, 9.51], [3.13, 9.57, 9.71], [1.04, 3.57, 10.22], [3.13, 7.22, 10.54], [1.04, 1.12, 10.8], [1.04, 5.89, 11.11], [3.13, 0.39, 11.81], [1.04, 8.85, 12.62], [3.13, 3.47, 12.79], [1.04, 5.8, 13.57], [3.13, 0.47, 14.34], [3.13, 6.57, 14.56], [1.04, 1.82, 14.88], [3.13, 8.93, 15.29], [1.04, 4.18, 15.61], [1.04, 10.29, 15.82], [3.13, 4.96, 16.6], [1.04, 7.28, 17.38], [3.13, 1.91, 17.54], [1.04, 10.33, 18.33], [3.13, 4.91, 19.1], [3.13, 9.55, 19.32], [1.04, 3.55, 19.63], [3.13, 7.2, 20.05], [1.04, 1.2, 20.36], [1.04, 5.84, 20.58], [3.13, 0.42, 21.35], [1.04, 8.85, 22.14], [3.13, 3.47, 22.3], [1.04, 5.8, 23.08], [3.13, 0.47, 23.86], [3.13, 6.57, 24.07], [1.04, 1.82, 24.39], [3.13, 8.93, 24.8], [1.05, 4.15, 25.1], [1.06, 10.3, 25.4], [3.13, 4.91, 26.07], [1.03, 7.26, 26.76], [3.12, 1.86, 27.13], [1.08, 10.29, 27.96], [3.02, 4.83, 28.55], [3.15, 9.41, 28.65], [0.97, 3.45, 29.02], [3.22, 7.09, 29.45], [0.2, 1.26, 29.78], [0.96, 5.85, 29.71], [7.31, 4.97, 7.08], [5.22, 7.09, 7.92], [7.31, 2.05, 8.19], [5.22, 10.36, 8.65], [7.3, 4.95, 9.51], [7.31, 9.57, 9.71], [5.22, 3.57, 10.22], [7.31, 7.22, 10.54], [5.22, 1.12, 10.8], [5.21, 5.89, 11.11], [7.31, 0.39, 11.81], [5.22, 8.85, 12.62], [7.31, 3.47, 12.79], [5.22, 5.8, 13.57], [7.31, 0.47, 14.34], [7.31, 6.57, 14.56], [5.22, 1.82, 14.88], [7.31, 8.93, 15.29], [5.22, 4.18, 15.61], [5.22, 10.29, 15.82], [7.31, 4.96, 16.6], [5.22, 7.28, 17.38], [7.31, 1.91, 17.54], [5.22, 10.33, 18.33], [7.31, 4.91, 19.1], [7.31, 9.55, 19.32], [5.22, 3.55, 19.63], [7.31, 7.2, 20.05], [5.22, 1.2, 20.36], [5.22, 5.84, 20.58], [7.31, 0.42, 21.35], [5.22, 8.85, 22.14], [7.31, 3.47, 22.3], [5.22, 5.8, 23.08], [7.31, 0.47, 23.86], [7.31, 6.57, 24.07], [5.22, 1.82, 24.39], [7.31, 8.93, 24.8], [5.21, 4.15, 25.11], [5.21, 10.3, 25.41], [7.3, 4.92, 26.03], [5.24, 7.26, 26.8], [7.32, 1.88, 26.92], [5.24, 10.34, 28.01], [7.3, 4.82, 28.56], [7.37, 9.92, 29.52], [5.22, 3.6, 29.16], [7.32, 7.23, 29.19], [6.01, 1.28, 29.77], [5.42, 5.97, 30.07], [8.18, 1.5, 43.42], [3.58, 4.4, 43.17], [1.12, 4.65, 42.69], [7.68, 3.27, 41.58], [7.03, 0.61, 41.12], [2.21, 3.34, 40.73], [0.4, 1.95, 39.62], [6.32, 2.21, 38.87], [1.68, 5.08, 38.87], [7.04, 2.76, 36.45], [2.4, 5.65, 36.48], [2.07, 3.21, 35.75], [0.26, 1.83, 34.58], [5.87, 1.87, 34.18], [1.08, 4.56, 33.82], [7.59, 3.2, 32.64], [7.28, 0.75, 31.97], [2.69, 3.7, 31.98], [1.91, 9.57, 43.42], [5.67, 1.71, 43.17], [3.21, 1.96, 42.69], [1.42, 0.58, 41.58], [0.76, 8.67, 41.12], [4.3, 0.66, 40.73], [2.49, 10.01, 39.62], [0.05, 10.27, 38.87], [3.77, 2.39, 38.87], [0.77, 0.08, 36.47], [4.51, 2.94, 36.47], [4.14, 0.53, 35.75], [2.33, 9.9, 34.6], [7.99, 9.91, 34.21], [3.14, 1.91, 33.79], [1.35, 0.52, 32.63], [0.93, 8.87, 31.94], [4.71, 0.96, 31.93], [4.0, 6.88, 43.42], [7.76, 9.78, 43.17], [5.29, 10.02, 42.69], [3.51, 8.65, 41.58], [2.85, 5.98, 41.12], [6.39, 8.72, 40.73], [4.58, 7.32, 39.62], [2.14, 7.59, 38.87], [5.86, 10.46, 38.87], [2.87, 8.15, 36.46], [6.58, 0.25, 36.47], [6.22, 8.58, 35.74], [4.42, 7.2, 34.56], [1.7, 7.25, 34.22], [5.22, 9.97, 33.81], [3.38, 8.61, 32.66], [3.09, 6.2, 31.86], [6.77, 9.04, 32.0], [6.09, 4.19, 43.42], [1.5, 7.09, 43.17], [7.38, 7.33, 42.69], [5.6, 5.96, 41.58], [4.94, 3.3, 41.12], [0.13, 6.03, 40.73], [6.67, 4.64, 39.62], [4.23, 4.9, 38.87], [7.94, 7.77, 38.87], [4.94, 5.45, 36.45], [0.32, 8.32, 36.47], [8.31, 5.89, 35.75], [6.51, 4.51, 34.56], [3.82, 4.55, 34.19], [7.3, 7.26, 33.81], [5.51, 5.88, 32.6], [5.22, 3.46, 31.75], [0.56, 6.32, 32.05]], "largest_force_eV_per_A": 0.03}, "run_times": ["structure search with the learned potential PET-MAD and D3 (172 atoms): 358 s on 16 vCPUs (AMD EPYC).", "r²SCAN+rVV10 potentials and edges of a bulk crystal in our DFT code (20 atoms): 10 s on 16 vCPUs (AMD EPYC).", "HSE06 band edges of a bulk crystal in our DFT code (20 atoms): 23 s on 60 vCPUs (AMD EPYC).", "r²SCAN+rVV10 relaxation of a slab in our DFT code, 7 runs (72 to 172 atoms): 90 to 1,581 s each on 16 vCPUs (AMD EPYC, Intel Xeon).", "r²SCAN+rVV10 single point of a slab in our DFT code, 3 runs (172 atoms): 540 to 811 s each on 60 vCPUs (Intel Xeon).", "r²SCAN+rVV10 single point of a slab in our DFT code, 4 runs (72 to 100 atoms): 67 to 339 s each on 16 vCPUs (AMD EPYC)."]}